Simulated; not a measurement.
{"series": "Adsorption of the carboxylic acids, RCOOH, on bare α-MoO₃(010)", "what_changes": "the group R", "about": "These values are gathered from the members' own records, and the series may have further members that aren't given here. A pair of members is compared in the methods that have both. The methods disagree on it if two put it in opposite orders, each by more than any stated margin, and it's otherwise too close to tell if one is within that margin. Signs are counted likewise. A percentage is null where the mean size is within the margin. Agreement between methods doesn't show that they're right.", "quantities": [{"quantity": "adsorption energy, in eV", "methods_and_checks": ["Plane-wave PAW DFT, with one adsorbate in a periodic slab's cell. A learned potential proposed the poses, r²SCAN+rVV10 relaxed the best, and the other functionals took its lowest structure, which they relaxed again on metals and left as it was elsewhere, so another form may be lower in them. Each value is for the lowest structure found in which the adsorbate stays whole, counted from the clean slab and the free adsorbate, and is negative for binding. A member that reacted in every start, or in effect in its lowest structure, is missing. Reactions weren't searched for and no barrier was calculated, so a member with no remark on a lower product may be only metastable too. Members can also differ in their cell, as each one's coverage shows, and unlike surfaces in their slab's thickness and in how fully they're ended."], "members": [{"member": "HCOOH", "note": "0.8 per nm²; hydrogen-bonded", "r²SCAN+rVV10": -0.5, "rev-vdW-DF2": -0.35, "RPBE-D3": -0.28, "HSE06-D3": -0.37, "ωB97M-V": -0.46}, {"member": "AcOH", "note": "0.8 per nm²; hydrogen-bonded", "r²SCAN+rVV10": -0.56, "rev-vdW-DF2": -0.41, "RPBE-D3": -0.35, "HSE06-D3": -0.44, "ωB97M-V": -0.52}, {"member": "EtCOOH", "note": "0.8 per nm²; hydrogen-bonded", "r²SCAN+rVV10": -0.56, "rev-vdW-DF2": -0.43, "RPBE-D3": -0.38, "HSE06-D3": -0.47, "ωB97M-V": -0.54}, {"member": "tBuCOOH", "note": "0.8 per nm²; hydrogen-bonded", "r²SCAN+rVV10": -0.57, "rev-vdW-DF2": -0.44, "RPBE-D3": -0.41, "HSE06-D3": -0.51, "ωB97M-V": -0.55}, {"member": "CF3COOH", "note": "0.8 per nm²; hydrogen-bonded; its class is unchecked against measurements", "r²SCAN+rVV10": -0.52, "rev-vdW-DF2": -0.37, "RPBE-D3": -0.3, "HSE06-D3": -0.4, "ωB97M-V": -0.49}], "agreement": {"margin": 0.05, "all methods": {"on_each_member's_sign": {"agree": 5, "disagree": 0}, "on_each_pair's_order": {"agree": 3, "disagree": 0, "too_close_to_tell": 7}}, "rev-vdW-DF2 against r²SCAN+rVV10": {"on_each_member's_sign": {"agree": 5, "disagree": 0}, "on_each_pair's_order": {"agree": 3, "disagree": 0, "too_close_to_tell": 7}, "mean_difference": 0.142, "mean_absolute_difference_as_percent_of_the_mean_size": 26.2, "mean_absolute_difference_in_changes_between_members_as_percent_of_their_mean_size": null}, "RPBE-D3 against r²SCAN+rVV10": {"on_each_member's_sign": {"agree": 5, "disagree": 0}, "on_each_pair's_order": {"agree": 3, "disagree": 0, "too_close_to_tell": 7}, "mean_difference": 0.198, "mean_absolute_difference_as_percent_of_the_mean_size": 36.5, "mean_absolute_difference_in_changes_between_members_as_percent_of_their_mean_size": null}, "HSE06-D3 against r²SCAN+rVV10": {"on_each_member's_sign": {"agree": 5, "disagree": 0}, "on_each_pair's_order": {"agree": 3, "disagree": 0, "too_close_to_tell": 7}, "mean_difference": 0.104, "mean_absolute_difference_as_percent_of_the_mean_size": 19.2, "mean_absolute_difference_in_changes_between_members_as_percent_of_their_mean_size": null}, "ωB97M-V against r²SCAN+rVV10": {"on_each_member's_sign": {"agree": 5, "disagree": 0}, "on_each_pair's_order": {"agree": 3, "disagree": 0, "too_close_to_tell": 7}, "mean_difference": 0.03, "mean_absolute_difference_as_percent_of_the_mean_size": 5.5, "mean_absolute_difference_in_changes_between_members_as_percent_of_their_mean_size": null}}}]}